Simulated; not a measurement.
{"series": "Wet etching by HF with H₃O⁺, with 3 further water molecules: Ge–H, with SiH₃ or GeH₃ on the centre", "what_changes": "the number of GeH₃ groups on the centre", "about": "These values are gathered from the members' own records, and the series may have further members that aren't given here. A pair of members is compared in the methods that have both. The methods disagree on it if two put it in opposite orders, each by more than any stated margin, and it's otherwise too close to tell if one is within that margin. Signs are counted likewise. A percentage is null where the mean size is within the margin. Agreement between methods doesn't show that they're right.", "quantities": [{"quantity": "the free-energy barrier at 25 °C, in kJ/mol, as the largest rise from the separate reactants, their complex or an intermediate", "methods_and_checks": ["Each cluster is a free molecule, whose name gives the bond that breaks after a dash, or as atoms 1 and 2 of its SMILES, and one step's rate isn't a film's etch rate. The functionals' values are def2-TZVPD single points by PySCF 2.15.1, in SMD water unless another continuum is named, on B3LYP-D4's structures, which a learned potential proposed, and with B3LYP-D4's vibrations. Any CCSD(T) is Psi4 1.11's DLPNO, with MP2's correction to the basis limit and ωB97M-V's solvation. The separate reactants are the cluster alone, and the etchant with its waters, each at 1 mol/L but for water, which is pure. Every method's barrier is along the path whose top is the lowest found by ωB97M-V, though it may start from a minimum beside that path, and every method's highest free energy is on that same path, which needn't be the lowest by the other methods. These calculations missed their check against measurements. ωB97M-V's barriers are 13 kJ/mol (17%) off on average for molecules in water, and order 49 of 53 clearly different pairs rightly, but its differences are about as far off as the measured ones are large. Against films' etch rates it's 27 kJ/mol (30%) off for Si, Ge and their compounds, and 44 (54%) too low for metals' oxides. It orders only 24 of 35 clear pairs of films rightly, and wrongly makes nitride faster than silica in dilute HF, and Ge slower than Si in H₂O₂.", "The etchant's parts start together, and the cost of bringing them together from a dilute bath is left out."], "members": [{"member": "Ge(SiH₃)₃–H", "note": "Direct. Its zero leaves out the coming together of HF and H₃O⁺ from a dilute bath, whose free energy is +21 kJ/mol by ωB97M-V at 1 mol/L, from three waters round each.", "ωB97M-V": 141.3, "PBE0-D3(BJ)": 141.4, "r²SCAN-D4": 130.8, "LC-ωPBE-D3(BJ)": 147.0, "ωB97M-V in C-PCM": 149.0}, {"member": "Ge(GeH₃)₃–H", "note": "Direct. Its zero leaves out the coming together of HF and H₃O⁺ from a dilute bath, whose free energy is +21 kJ/mol by ωB97M-V at 1 mol/L, from three waters round each.", "ωB97M-V": 130.0, "PBE0-D3(BJ)": 131.7, "r²SCAN-D4": 124.2, "LC-ωPBE-D3(BJ)": 136.2, "ωB97M-V in C-PCM": 143.6}], "agreement": {"margin": 4.0, "all methods": {"on_each_member's_sign": {"agree": 2, "disagree": 0}, "on_each_pair's_order": {"agree": 1, "disagree": 0}}, "PBE0-D3(BJ) against ωB97M-V": {"on_each_member's_sign": {"agree": 2, "disagree": 0}, "on_each_pair's_order": {"agree": 1, "disagree": 0}, "mean_difference": 0.9, "mean_absolute_difference_as_percent_of_the_mean_size": 0.7, "mean_absolute_difference_in_changes_between_members_as_percent_of_their_mean_size": 14.2}, "r²SCAN-D4 against ωB97M-V": {"on_each_member's_sign": {"agree": 2, "disagree": 0}, "on_each_pair's_order": {"agree": 1, "disagree": 0}, "mean_difference": -8.15, "mean_absolute_difference_as_percent_of_the_mean_size": 6.0, "mean_absolute_difference_in_changes_between_members_as_percent_of_their_mean_size": 41.6}, "LC-ωPBE-D3(BJ) against ωB97M-V": {"on_each_member's_sign": {"agree": 2, "disagree": 0}, "on_each_pair's_order": {"agree": 1, "disagree": 0}, "mean_difference": 5.95, "mean_absolute_difference_as_percent_of_the_mean_size": 4.4, "mean_absolute_difference_in_changes_between_members_as_percent_of_their_mean_size": 4.4}, "ωB97M-V in C-PCM against ωB97M-V": {"on_each_member's_sign": {"agree": 2, "disagree": 0}, "on_each_pair's_order": {"agree": 1, "disagree": 0}, "mean_difference": 10.6, "mean_absolute_difference_as_percent_of_the_mean_size": 7.9, "mean_absolute_difference_in_changes_between_members_as_percent_of_their_mean_size": 52.2}}}, {"quantity": "the path's highest free energy above the separate reactants at 25 °C, in kJ/mol", "methods_and_checks": ["Each cluster is a free molecule, whose name gives the bond that breaks after a dash, or as atoms 1 and 2 of its SMILES, and one step's rate isn't a film's etch rate. The functionals' values are def2-TZVPD single points by PySCF 2.15.1, in SMD water unless another continuum is named, on B3LYP-D4's structures, which a learned potential proposed, and with B3LYP-D4's vibrations. Any CCSD(T) is Psi4 1.11's DLPNO, with MP2's correction to the basis limit and ωB97M-V's solvation. The separate reactants are the cluster alone, and the etchant with its waters, each at 1 mol/L but for water, which is pure. Every method's barrier is along the path whose top is the lowest found by ωB97M-V, though it may start from a minimum beside that path, and every method's highest free energy is on that same path, which needn't be the lowest by the other methods. These calculations missed their check against measurements. ωB97M-V's barriers are 13 kJ/mol (17%) off on average for molecules in water, and order 49 of 53 clearly different pairs rightly, but its differences are about as far off as the measured ones are large. Against films' etch rates it's 27 kJ/mol (30%) off for Si, Ge and their compounds, and 44 (54%) too low for metals' oxides. It orders only 24 of 35 clear pairs of films rightly, and wrongly makes nitride faster than silica in dilute HF, and Ge slower than Si in H₂O₂.", "The etchant's parts start together, and the cost of bringing them together from a dilute bath is left out."], "members": [{"member": "Ge(SiH₃)₃–H", "ωB97M-V": 141.3, "PBE0-D3(BJ)": 141.4, "r²SCAN-D4": 130.8, "LC-ωPBE-D3(BJ)": 147.0, "ωB97M-V in C-PCM": 149.0}, {"member": "Ge(GeH₃)₃–H", "ωB97M-V": 130.0, "PBE0-D3(BJ)": 131.7, "r²SCAN-D4": 124.2, "LC-ωPBE-D3(BJ)": 136.2, "ωB97M-V in C-PCM": 143.6}], "agreement": {"margin": 4.0, "all methods": {"on_each_member's_sign": {"agree": 2, "disagree": 0}, "on_each_pair's_order": {"agree": 1, "disagree": 0}}, "PBE0-D3(BJ) against ωB97M-V": {"on_each_member's_sign": {"agree": 2, "disagree": 0}, "on_each_pair's_order": {"agree": 1, "disagree": 0}, "mean_difference": 0.9, "mean_absolute_difference_as_percent_of_the_mean_size": 0.7, "mean_absolute_difference_in_changes_between_members_as_percent_of_their_mean_size": 14.2}, "r²SCAN-D4 against ωB97M-V": {"on_each_member's_sign": {"agree": 2, "disagree": 0}, "on_each_pair's_order": {"agree": 1, "disagree": 0}, "mean_difference": -8.15, "mean_absolute_difference_as_percent_of_the_mean_size": 6.0, "mean_absolute_difference_in_changes_between_members_as_percent_of_their_mean_size": 41.6}, "LC-ωPBE-D3(BJ) against ωB97M-V": {"on_each_member's_sign": {"agree": 2, "disagree": 0}, "on_each_pair's_order": {"agree": 1, "disagree": 0}, "mean_difference": 5.95, "mean_absolute_difference_as_percent_of_the_mean_size": 4.4, "mean_absolute_difference_in_changes_between_members_as_percent_of_their_mean_size": 4.4}, "ωB97M-V in C-PCM against ωB97M-V": {"on_each_member's_sign": {"agree": 2, "disagree": 0}, "on_each_pair's_order": {"agree": 1, "disagree": 0}, "mean_difference": 10.6, "mean_absolute_difference_as_percent_of_the_mean_size": 7.9, "mean_absolute_difference_in_changes_between_members_as_percent_of_their_mean_size": 52.2}}}]}